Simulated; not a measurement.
{"material": "P6₃/mmc Tc(0001) on C2/c CaGa₄O₇(100)", "family": "metals on semiconductors and insulators", "design": {"substrate": "CaGa4O7", "film": "Tc", "fit": 1}, "method": "One abrupt interface between two stoichiometric slabs in vacuum, at 0 K, with the film strained to the substrate. Indices are on the axes of each space group's standard setting. Each crystal was relaxed beforehand in r²SCAN+rVV10 in VASP. The learned potential PET-MAD ranked its faces and endings, and with D3 chose the arrangement, and but for magnetic metals and some other magnets set the film's thinning and inner displacements and each slab's far face, which DFT holds as they are. r²SCAN+rVV10 in our DFT code (PAW, 480 eV, dipole correction) relaxed up to 6 Å on each side of the interface, and the same atoms of each slab alone, for up to three pairs of endings. The values are those of the pair with the highest work of separation less the cost of its two cuts, which is the potential's less what the bare slabs gain in DFT. Band edges are those of the unstrained bulk crystals in HSE06, plus any spin–orbit shift from r²SCAN in VASP, lined up by the atoms' potentials in each slab's middle, and followed to the interface along any field there.", "check_against_measurements": {"summary": "The barriers were compared with published measurements on 249 pairs, whatever face was measured and with a pair's two barriers related by its measured gap, and were 0.45 eV off for electrons and 0.53 for holes (root mean square), with the largest misses on wide gaps. Their differences between two substrates under one metal beat predicting none, though for electrons only narrowly without the gaps of over 5 eV, but those between two metals on one substrate didn't: they were 0.44 eV off against 0.38, though 70% of those measured at 0.2 eV or more had the right sign. The works were compared with those of 62 pairs, mostly from liquid drops on ceramics or glass and then raised by 28% (the median by which the solid metals' calculated surface energies exceed their liquids' measured surface tensions), and were 0.76 J/m² too high on average, most of all on nitrides, SiC and diamond, and their differences were worse than predicting none (1.04 against 0.54 J/m²). The dipole is unchecked. Where two metals' barriers were calculated to differ by 0.65 eV or more, the measured difference was typically a third of that, so a ranking of metals is the calculation's, and may not hold in real contacts. The 25 electron barriers that were calculated at 0.6 eV or less, with 1.5 eV or more for holes, were 0.5 eV too low on average. About a fifth of the library was added after this comparison: most of its magnets, ordered alloys and semimetals, every crystal of over 24 atoms, and those with Pr, Nd or a noble gas. Eleven electron barriers with those metals, seven of them Cr's, were then 0.77 eV off, or 0.43 without Cr on BN, which was 2.2 eV too low. Three more were stopped unfinished.", "properties": {"electron barrier": {"bar": "missed, with an error in a change of substrate of 0.63 eV, against a bar of 0.40 and 1.31 for predicting no change", "least_change_taken_as_resolved": "0.65 eV"}, "hole barrier": {"bar": "missed, with an error in a change of substrate of 0.80 eV, against a bar of 0.40 and 1.71 for predicting no change", "least_change_taken_as_resolved": "0.8 eV"}}, "failed": {"a barrier's change between two metals on one substrate": "an error of 0.44 eV, against a bar of 0.40 and 0.38 for predicting no change", "work of separation": "an error in a change of 1.04 J/m², against a bar of 0.45 and 0.54 for predicting no change"}}, "known_limit": "Against measurements of liquid metals on crystals with a gap, this method's works of separation did worse than predicting no change. They are those of ideal, clean faces, and can be many times the measured ones, above all on diamond, SiC and nitrides.", "warnings": ["Nothing tests how far the two crystals would react in time, or whether this interface could be grown. Other faces, endings or oxygen contents can give very different values."], "caution": "Some of these results are doubtful; see the notes after them.", "substrate": {"formula": "CaGa4O7", "space_group": "C2/c", "lattice_lengths_A": [13.099, 9.117, 5.619], "face": "(100)", "cells_in_the_ending": 1, "outer_planes_before_relaxing": "O₂, Ga₂ at 0.4 Å, Ga₂O₄ at 1.0 Å, Ca₂O₂ at 2.4 Å", "on_the_relaxed_bare_face": "each element's outermost atom lies at a depth of 0.0 Å for O, 0.7 Å for Ga and 2.3 Å for Ca", "hse06_gap_eV": 4.48, "r2scan_rvv10_gap_without_spin_orbit_coupling_eV": 3.27, "spin_orbit_coupling_included": true, "bare_ionisation_energy_eV": 8.28, "bare_electron_affinity_eV": 3.8}, "film": {"formula": "Tc", "space_group": "P6_3/mmc", "lattice_lengths_A": [2.733, 2.733, 4.377], "face": "(0001)", "cells_in_the_ending": 1, "outer_planes_before_relaxing": "Tc, Tc at 2.2 Å", "note": "The lattice lengths are the unstrained crystal's, and the bare levels the strained film's.", "bare_work_function_eV": 4.76}, "fit": "8 cells of Tc(0001) on 1 of CaGa₄O₇(100), with [11-20] along [001], in 51.2 Å² and 120 atoms; the film is strained by +2.8% and −3.7% in the plane and +0.5% along its normal", "values": {"electron_barrier_eV": 1.43, "hole_barrier_eV": 3.05, "work_of_separation_J_per_m2": 2.13, "shortest_distance_across_A": 2.11, "interface_dipole_eV": -0.46}, "standard_errors": {"work_of_separation_J_per_m2": 0.1, "electron_barrier_eV": 0.38, "hole_barrier_eV": 0.38, "interface_dipole_eV": 0.85, "shortest_distance_across_A": 0.07}, "definitions": {"electron_barrier_eV": "The substrate's conduction edge less the Fermi level.", "hole_barrier_eV": "The Fermi level less the substrate's valence edge.", "work_of_separation_J_per_m2": "The energy to part the interface into two relaxed slabs, with the film still strained.", "shortest_distance_across_A": "The shortest distance between an atom of the substrate and one of the film.", "interface_dipole_eV": "How far joining raises the film's levels against the substrate's, from where a common vacuum level puts them.", "standard_errors": "Rough allowances for tied endings, a field in a slab, charge in r²SCAN's bands or a semimetal's gap on the k-mesh. They aren't statistical, and leave out the method's own error."}, "search": ["the learned potential PET-MAD, with D3's dispersion, relaxed 32 placings of 3 pairs of endings, and has a work of separation of 2.40 J/m² for this one", "CaGa₄O₇ ends, before relaxing and in one cell of its face, in O₂, Ga₂ at 0.4 Å, Ga₂O₄ at 1.0 Å, Ca₂O₂ at 2.4 Å", "Tc ends, before relaxing and in one cell of its face, in Tc, Tc at 2.2 Å"], "other_endings": ["in the same DFT with CaGa₄O₇ ending in CaO, Ga₂O₄ at 1.5 Å, Ga₂ at 2.0 Å, O₂ at 2.4 Å (the cut goes through a plane of Ca₂O₂, and leaves it partly filled, with CaO), which ranks 0.04 J/m² behind: electron barrier 0.68 eV, hole barrier 3.80 eV, dipole +1.24 eV and work of separation 1.94 J/m², with a bare ionisation energy of 7.33 eV for CaGa₄O₇ and Tc–O nearest across (its joined cell's furthest atom, of Ca, moved 2.46 Å; less sure, for a rearranged joined cell)", "in the same DFT with CaGa₄O₇ ending in Ca₂O₂, Ga₂O₄ at 1.5 Å, Ga₂ at 2.0 Å, O₂ at 2.4 Å, which ranks 0.95 J/m² behind: electron barrier 0.93 eV, hole barrier 3.55 eV, dipole +2.09 eV and work of separation 1.22 J/m², with a bare ionisation energy of 6.22 eV for CaGa₄O₇ and Tc–O nearest across (its joined cell's furthest atom, of Ca, moved 0.83 Å)", "another pair of endings ties with the first, in this ranking or in the potential's alone, so its values could have come first"], "bonding": "shortest distance across 2.11 Å (Tc–O, the film's atom first); contacts within 1.17 times their covalent radii and 0.7 Å of both atoms' shortest: Tc–O 3.9 per nm² at 2.11–2.13 Å, Tc–Ga 11.7 per nm² at 2.66–2.86 Å", "structure": {"cell_A": [[5.619, 0.0, 0.0], [0.0, 9.117, 0.0], [0.0, 0.0, 43.2]], "symbols": "O O Ga Ga Ga Ga O O O O Ca Ca O O O O O O Ga Ga Ga Ga O O O O Ga Ga Ga Ga O O O O Ca Ca O O O O O O Ga Ga Ga Ga O O O O Ga Ga Ga Ga O O O O Ca Ca O O O O O O Ga Ga Ga Ga O O Tc Tc Tc Tc Tc Tc Tc Tc Tc Tc Tc Tc Tc Tc Tc Tc Tc Tc Tc Tc Tc Tc Tc Tc Tc Tc Tc Tc Tc Tc Tc Tc Tc Tc Tc Tc Tc Tc Tc Tc Tc Tc Tc Tc Tc Tc Tc Tc", "substrate_atoms": 72, "positions_from_the_learned_potential_A": [[2.09, 5.29, 6.55], [4.9, 3.83, 6.56], [0.72, 8.23, 7.25], [3.53, 0.88, 7.25], [0.45, 5.01, 7.22], [3.26, 4.1, 7.22], [2.48, 8.51, 7.37], [5.29, 0.6, 7.37], [5.39, 6.77, 7.42], [2.58, 2.34, 7.43], [0.81, 2.08, 8.89], [3.62, 7.04, 8.89], [0.5, 4.29, 8.98], [3.31, 4.82, 8.98], [4.61, 2.23, 10.26], [1.8, 6.89, 10.26], [2.04, 0.62, 10.27], [4.85, 8.5, 10.27], [4.15, 3.98, 10.36], [1.34, 5.13, 10.36], [3.77, 0.75, 10.9], [0.96, 8.36, 10.9], [2.46, 3.98, 11.31], [5.26, 5.14, 11.31], [3.73, 0.58, 12.77], [0.93, 8.54, 12.77], [2.35, 3.78, 13.18], [5.16, 5.34, 13.18], [2.08, 0.57, 13.68], [4.89, 8.54, 13.68], [4.07, 3.96, 13.76], [1.26, 5.16, 13.76], [1.49, 2.28, 13.76], [4.3, 6.84, 13.76], [2.53, 6.43, 15.2], [5.34, 2.69, 15.2], [2.53, 8.78, 15.2], [5.34, 0.34, 15.2], [0.76, 6.84, 16.64], [3.57, 2.28, 16.64], [3.8, 5.16, 16.65], [0.99, 3.96, 16.65], [0.17, 8.54, 16.73], [2.98, 0.57, 16.73], [5.53, 5.34, 17.23], [2.72, 3.78, 17.23], [4.14, 8.54, 17.64], [1.33, 0.58, 17.64], [5.4, 5.1, 19.09], [2.6, 4.01, 19.09], [4.07, 8.35, 19.5], [1.26, 0.77, 19.5], [3.76, 5.14, 19.99], [0.96, 3.98, 19.99], [0.19, 8.47, 20.04], [3.0, 0.64, 20.05], [3.23, 6.86, 20.16], [0.42, 2.26, 20.16], [4.31, 1.77, 21.59], [1.5, 7.35, 21.59], [4.17, 4.21, 21.54], [1.37, 4.91, 21.53], [2.67, 2.38, 23.3], [5.48, 6.73, 23.32], [0.39, 0.36, 22.69], [3.2, 8.75, 22.71], [1.89, 4.01, 23.04], [4.71, 5.1, 23.04], [1.95, 0.67, 23.64], [4.77, 8.45, 23.64], [0.2, 3.84, 23.89], [3.0, 5.28, 23.91], [2.27, 8.4, 36.65], [3.67, 9.06, 34.54], [2.26, 8.37, 32.33], [3.66, 9.07, 30.17], [2.24, 8.38, 27.99], [3.61, 9.04, 25.88], [0.86, 6.12, 36.65], [2.27, 6.78, 34.54], [0.86, 6.09, 32.33], [2.27, 6.78, 30.16], [0.89, 6.12, 27.88], [2.32, 6.77, 25.73], [5.08, 8.4, 36.65], [0.86, 9.06, 34.54], [5.07, 8.37, 32.33], [0.85, 9.08, 30.17], [5.06, 8.36, 27.98], [0.84, 9.07, 25.87], [3.67, 6.12, 36.65], [5.07, 6.78, 34.54], [3.67, 6.09, 32.33], [5.07, 6.78, 30.15], [3.68, 6.12, 27.86], [5.17, 6.81, 25.75], [2.27, 3.84, 36.65], [3.67, 4.51, 34.54], [2.26, 3.81, 32.33], [3.67, 4.52, 30.16], [2.27, 3.82, 27.94], [3.58, 4.54, 25.86], [0.86, 1.56, 36.65], [2.27, 2.23, 34.54], [0.86, 1.53, 32.33], [2.26, 2.23, 30.17], [0.87, 1.56, 27.9], [2.36, 2.24, 25.78], [5.08, 3.84, 36.65], [0.86, 4.51, 34.54], [5.07, 3.81, 32.33], [0.86, 4.52, 30.16], [5.07, 3.82, 27.96], [0.77, 4.46, 25.88], [3.67, 1.56, 36.65], [5.07, 2.23, 34.54], [3.67, 1.53, 32.33], [5.07, 2.23, 30.17], [3.68, 1.54, 27.91], [5.11, 2.22, 25.8]], "relaxed_positions_A": [[2.09, 5.29, 6.55], [4.9, 3.83, 6.56], [0.72, 8.23, 7.25], [3.53, 0.88, 7.25], [0.45, 5.01, 7.22], [3.26, 4.1, 7.22], [2.48, 8.51, 7.37], [5.29, 0.6, 7.37], [5.39, 6.77, 7.42], [2.58, 2.34, 7.43], [0.81, 2.08, 8.89], [3.62, 7.04, 8.89], [0.5, 4.29, 8.98], [3.31, 4.82, 8.98], [4.61, 2.23, 10.26], [1.8, 6.89, 10.26], [2.04, 0.62, 10.27], [4.85, 8.5, 10.27], [4.15, 3.98, 10.36], [1.34, 5.13, 10.36], [3.77, 0.75, 10.9], [0.96, 8.36, 10.9], [2.46, 3.98, 11.31], [5.26, 5.14, 11.31], [3.73, 0.58, 12.77], [0.93, 8.54, 12.77], [2.35, 3.78, 13.18], [5.16, 5.34, 13.18], [2.08, 0.57, 13.68], [4.89, 8.54, 13.68], [4.07, 3.96, 13.76], [1.26, 5.16, 13.76], [1.49, 2.28, 13.76], [4.3, 6.84, 13.76], [2.53, 6.43, 15.2], [5.34, 2.69, 15.2], [2.53, 8.78, 15.2], [5.34, 0.34, 15.2], [0.76, 6.84, 16.64], [3.57, 2.28, 16.64], [3.8, 5.16, 16.65], [0.99, 3.96, 16.65], [0.17, 8.54, 16.73], [2.98, 0.57, 16.73], [5.53, 5.34, 17.23], [2.72, 3.78, 17.23], [4.14, 8.54, 17.64], [1.33, 0.58, 17.64], [5.41, 5.11, 19.09], [2.6, 4.01, 19.09], [4.06, 8.33, 19.5], [1.25, 0.79, 19.5], [3.77, 5.13, 20.0], [0.96, 4.0, 20.0], [0.18, 8.51, 20.06], [2.99, 0.62, 20.05], [3.23, 6.84, 20.15], [0.42, 2.28, 20.14], [4.35, 1.69, 21.59], [1.53, 7.41, 21.61], [4.23, 4.18, 21.52], [1.41, 4.94, 21.53], [2.72, 2.34, 23.15], [5.53, 6.75, 23.25], [0.4, 0.36, 22.76], [3.2, 8.72, 22.74], [2.06, 4.01, 22.98], [4.87, 5.07, 23.0], [1.98, 0.71, 23.67], [4.78, 8.4, 23.68], [0.41, 3.94, 23.94], [3.21, 5.13, 23.94], [2.19, 8.38, 36.72], [3.59, 9.05, 34.61], [2.19, 8.35, 32.4], [3.59, 9.06, 30.29], [2.17, 8.39, 27.97], [3.54, 9.12, 25.92], [0.79, 6.1, 36.72], [2.19, 6.77, 34.61], [0.78, 6.07, 32.4], [2.19, 6.79, 30.29], [0.79, 6.12, 28.01], [2.21, 6.83, 25.93], [5.0, 8.38, 36.72], [0.78, 9.05, 34.61], [5.0, 8.35, 32.4], [0.78, 9.06, 30.29], [4.97, 8.38, 27.99], [0.76, 9.13, 25.93], [3.6, 6.1, 36.72], [5.0, 6.77, 34.61], [3.59, 6.07, 32.4], [4.99, 6.78, 30.29], [3.59, 6.1, 27.98], [5.05, 6.83, 25.91], [2.19, 3.82, 36.72], [3.59, 4.49, 34.61], [2.19, 3.79, 32.4], [3.59, 4.51, 30.29], [2.17, 3.83, 28.02], [3.52, 4.59, 25.95], [0.79, 1.54, 36.72], [2.19, 2.21, 34.61], [0.78, 1.51, 32.4], [2.18, 2.22, 30.28], [0.79, 1.55, 27.96], [2.24, 2.28, 25.92], [5.0, 3.82, 36.72], [0.78, 4.49, 34.61], [5.0, 3.79, 32.4], [0.78, 4.51, 30.29], [4.99, 3.82, 28.01], [0.72, 4.53, 25.96], [3.6, 1.54, 36.72], [5.0, 2.21, 34.61], [3.59, 1.51, 32.4], [5.0, 2.22, 30.28], [3.6, 1.55, 27.96], [5.01, 2.31, 25.91]], "largest_force_eV_per_A": 0.033}, "notes_on_the_results": {"warnings": ["The slab of CaGa₄O₇ carries a field, by which its levels are put 0.20 eV lower at the interface than in its middle. The values are less sure for that."]}, "run_times": ["structure search with the learned potential PET-MAD and D3 (120 atoms): 523 s on 16 vCPUs (AMD EPYC).", "r²SCAN+rVV10 potentials and edges of a bulk crystal in our DFT code (24 atoms): 10 s on 16 vCPUs (AMD EPYC).", "HSE06 band edges of a bulk crystal in our DFT code (24 atoms): 11 s on 60 vCPUs (AMD EPYC).", "r²SCAN+rVV10 relaxation of a slab in our DFT code, 8 runs (48 to 120 atoms): 51 to 950 s each on 16 vCPUs (AMD EPYC, Intel Xeon).", "r²SCAN+rVV10 single point of a slab in our DFT code, 7 runs (48 to 120 atoms): 17 to 388 s each on 16 vCPUs (AMD EPYC, Intel Xeon)."]}